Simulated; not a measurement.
{"formula": "La3AuSiS7", "space_group": "P6_3", "property": "Bader charges", "method": {"name": "r²SCAN, with Bader's analysis of the density", "program": "our DFT code", "known_error": "In our tests on over 100 crystals, our DFT code's and VASP's mean charges of an element differed by 0.01 e in the median, and by about 0.3 e at most, in perchlorates, where our DFT code's match a calculation with all the electrons."}, "notes": ["Sites are numbered by element in the order of the structure's list, and are given only where an element's atoms differ by 0.05 e or more.", "A Bader charge is not an oxidation state: in a salt it's usually smaller, and in an alloy it also counts how the atoms share the space.", "Our own script averages the atoms' charges, and gives any maximum of the density on a bond between two like atoms of a non-metal or metalloid to those atoms.", "The values leave out spin–orbit coupling.", "The remaining notes are on the crystal's structure and ground state.", "The gap in r²SCAN is typically 20 to 30% too narrow, by our tests.", "With spin–orbit coupling a gap in r²SCAN is usually too narrow, so it needn't be nearer the real one than the gap without."], "structure": {"cell": {"a": 10.446, "c": 5.874}, "sites": [["La", "6c", 0.1219, 0.3585, 0], ["Au", "2a", 0, 0, 0.0223], ["Si", "2b", "1/3", "2/3", 0.4115], ["S", "2b", "1/3", "2/3", 0.7702], ["S", "6c", 0.0879, 0.2636, 0.512], ["S", "6c", 0.1183, 0.5915, 0.2712]], "relaxed_in": "r²SCAN", "starting_structure": "a guess, made by putting other elements into another crystal's structure, and relaxing or resizing it with learned potentials"}, "values": {"mean_charges_e": {"La": 1.95, "Au": 0.0, "Si": 2.7, "S": -1.22}, "charges_of_unlike_sites_e": {"S1": -1.38, "S2": -1.05, "S3": -1.34}, "mean_basin_volumes_Å3": {"La": 20.9, "Au": 19.9, "Si": 5.5, "S": 27.1}}, "ground_state": {"method": "r²SCAN", "program": "our DFT code", "energy_above_hull_meV_per_atom": 0, "magnetic_order": "none"}, "run_times": {"this_property": ["Our DFT code, r²SCAN single point with Bader charges (24 atoms, 112 k-points): 21 s on 16 vCPUs (AMD EPYC)."]}}